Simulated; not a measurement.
{"film": "amorphous Ga₂O₃", "defect": "a doubly ionised oxygen vacancy", "series": "Oxygen vacancies in whole cells of amorphous In–Ga–Zn oxides, from film to film", "method": "Plane-wave PAW DFT in our DFT code, at the one k-point (¼, ¼, ¼) and at the film's own fixed lattice. r²SCAN found the structures, with the middle of a smooth cutoff at 330 eV in the searches and then at 540 eV. HSE06, DD-PBE0 and HISS are single points at those structures, at 510 eV. DD-PBE0 has 1/ε∞ = 0.307 of exact exchange, by the film's calculated ε∞, and HISS is a double range-separated hybrid. An even number of electrons was relaxed without spin, and then tested for a lower magnetic state in r²SCAN, but not in the hybrids. \"HSE06, relaxed\" has each structure converged again in HSE06. The search alone was at the k-point (½, ½, ½). A site is named by the metals about its O in the perfect film. A vacancy's site is the O's place that is left over when all O are matched to those by the least movement. The vacancy was relaxed at every O, and again with each near O halfway into it. Further starts came from a learned potential, which relaxed nine hard shakes at every O, and annealed the 16 lowest sites for 16 ps at up to 900 K. The neutral vacancy was relaxed at every O and about the lowest ionised forms, with metals drawn together, but had no anneal of its own, which may raise the level. A neutral form counts only if it keeps its electrons, though one that gives them to the conduction band may lie lower. A minimum or a hop wasn't kept if its atoms that move over 0.5 Å (16 or more, for a neutral form) form a chain across the cell, and so join their own images. A glass can relax for good when it's disturbed. So at low or limiting minima the defect was undone and the film relaxed, and any gain of over 0.05 eV was added back there, and at each minimum that is nearer to that film than to the first. That test can miss a gain, so a low site may still owe some of its depth to one. It can also find a gain that a form hadn't taken, which puts that form too high. A vacancy's O was put back in its own place and in other holes, 24 of them for the lowest sites. Hops between those minima were then tried in rounds, the likeliest to carry the flow first, by nudged elastic bands, and each saddle was converged and relaxed down both sides. It gets the lesser of their gains, and lies no lower than either. A converged elastic band also joins its own ends, at its top, and a low one that failed to was run longer, with twice the images. A band can step over a narrow saddle or a gain, or pass through a minimum or a hop that spans the cell, and so may join its ends too low. A minimum's chain across the cell was counted from the first film. But once the search had ended, up to two refused minima of charge +2 were tested further, if they lay over 0.05 eV under the lowest and had no chain as counted from a film that had relaxed for good. Each was kept if it stayed that low after more tests for a gain, and also after allowing for its change against plain vacancies in a cell four times as large. A gain that those tests found was also added back at any kept minimum that is nearer to its film than to every earlier one. The long-range barrier is the top of the lowest way that was found from a site to its own periodic image, over the cell's lowest site, without the zero-point energy. The diffusivity D is that of one defect in equilibrium on the whole periodic network, as the mean of three axes. The search aims at the lowest way in any direction, so D is often that of one channel, which repeats from cell to cell. Rates are from harmonic transition-state theory with quantum modes and no thermal expansion, times Skodje and Truhlar's tunnelling factor for a parabolic barrier. A prefactor is one saddle's rate divided by exp(−barrier/kT), so it includes the zero-point energy, which the barrier leaves out. Every method's rate has r²SCAN's prefactor, in which any other mode within 15 cm⁻¹ of zero counts as 15. The modes are the whole cell's, at the search's settings. A site's share of the time includes its vibrations' free energy, and a rate from the lowest site counts only for that site's share. Only the sites and saddles that matter most were converged at 540 eV, and have their own hybrids and modes. The rest keep the search's energies, moved as those moved on average, though a hybrid can reorder them by a few tenths of an eV. A linear fit of ours, of the hybrids' energies to interatomic distances, then picked any further minima of charge +2 that a hybrid might put under the lowest, and up to three of those were converged too. One was passed over if it lay in another relaxed film, or if its own or a neighbour's undoing showed a gain in r²SCAN, or by that fit one of over half its depth in a hybrid. No value is the fit's. It also picked saddles to converge, where their assumed heights made a hybrid's way across seem too low or too high. A step's free energy is never taken as lower than that of either end. Where unconverged minima more than halved D in that way, the weightiest were converged too. A missed hop would make D too low, and a missed deeper site too high. A real film also has rarer and deeper sites than one cell, and other defects that trap, so fewer defects should move more slowly there. A formation energy has the Fermi level at the same method's conduction edge, with the atoms at rest, counts O from ½O₂ and H from ½H₂, and has Kumagai and Oba's correction for a charge's images, as the mean over the cell's converged structures at that charge. The level is the Fermi level at which the lowest forms that were found at the two charges tie, wherever they lie in the cell. It's counted from that edge, so one in the gap is negative. D is the vacancy's, as the net flow of O that it carries, and not a tracer's. D at the edge is for the Fermi level at the conduction edge, if the ionised vacancy freely becomes the cell's lowest neutral one, which is assumed not to move. That one's hops would raise it, and a lower neutral form would lower it. It leaves out the charge +1, and the change in vibrations between those two. In, Ga and Zn count as bonded to O within 2.65, 2.35 and 2.5 Å, and to H within 2.45, 2.2 and 2.25. A bond to O is broken or made if it passes that by 0.15 Å on both sides.", "film's_making": "The film is modelled by 8 cubic, periodic and stoichiometric cells of 180 atoms, with no surface and no hydrogen of their own. A learned potential cooled each from a melt, at 10 K/ps from 1,900 to 700 K, at no pressure. r²SCAN relaxed the cells to zero pressure, though a cube keeps a shear stress of about 1 GPa, and aged them: it put a vacancy (neutral, and +2) or a proton at each O, or a hydride beside each metal atom, relaxed, undid that and relaxed again, and kept any form that was over 0.04 eV lower with no O–O or metal–metal bond. A wider search can still find lower ones. A sputtered or ALD film isn't made so, and its structure may differ.", "known_errors": "An ionised vacancy's change fills much of so small a cell, so one cell's figures are rough. In six cells of different compositions, r²SCAN's search went on with more starts at every O, about 65% more hops and a longer anneal at 1,000 K. That found a lower way across in three, by 0.10 to 0.32 eV, and moved the barrier by 0.13 eV (root mean square; 9%) and D at 300 °C by 0.9 of a decade. In 12 cells the lowest site and the two weightiest saddles were converged again in a cell eight times as large, in r²SCAN at the lower cutoff and with no new search. The heights of 19 saddles moved by 0.27 eV (root mean square; 19% of the mean barrier), and by up to 0.8, while 5 didn't converge. None of those cells was of lowered density. A minimum that is nearer to several relaxed films than to the first takes the greatest of their gains, which may be too much. At the search's own sites every method takes r²SCAN's gain, which the lowest has in about a third of the cells. Some of a site's depth in a hybrid may be a gain of the film's that r²SCAN lacks. The remaining tests were of single hops in such films. At the full cutoff and with opposite finite differences, 12 hops' r²SCAN prefactors moved by 0.08 of a decade (root mean square; 20%), but the harmonic approximation itself wasn't tested. At the same structures, 31 r²SCAN barriers differed in VASP by 0.05 eV (root mean square; 6%). Against the RPA at the same structures, 36 barriers of defects with H were on average 12% lower in r²SCAN, and 7 to 8% in HSE06 and DD-PBE0, while HISS's scattered by 12%. For 24 of bare vacancies, the root mean square difference was 5% in HSE06 and DD-PBE0, 10% in r²SCAN and 14% in HISS.", "lab_check": "We found no measured barrier or rate that is known to be this defect's, so these values are unchecked. Models of films' anneals and transistors' drift that were built on like calculations have missed their tests against measurements.", "cell": {"name": "cell 5", "atoms": "Ga72 O108", "side_Å": 12.87, "film's_density_g/cm³": 5.26, "defects_per_cm³": "5e+20"}, "search": "870 relaxations and 630 tried hops gave 516 minima and 356 saddles that were kept. Of those, 4 sites and 8 tops were converged at 540 eV and kept, which in r²SCAN at 300 °C have 100% of the defect's time and 92% of the resistance. The main ones are given.", "lowest_sites": [{"site": "O 128 (Ga3)", "film's_change": {"furthest_move": "Ga by 1.43 Å", "move_over_0.5_Å": "3 Ga and 5 O", "bonds_broken": "1 Ga–O", "bonds_made": "2 Ga–O"}, "over_the_lowest_eV": {"r²SCAN": 0.0, "HSE06": 0.0, "DD-PBE0": 0.0, "HISS": 0.0, "HSE06, relaxed": 0.0}, "share_of_the_defect's_time_in_r²SCAN": {"100 °C": "100%", "400 °C": "100%"}, "notes": ["Here or in a minimum beside it the film itself has relaxed for good, for which 0.09 eV, from the search, was added to every method's energy."]}], "lowest_way_across_in_r²SCAN": {"steps": 10, "sites": "O 152 (Ga3), O 131 (Ga3), O 178 (Ga2), O 138 (Ga3), O 152 (Ga3)"}, "limiting_steps": [{"step": "O moves into the vacancy", "top": "a saddle", "sites": ["Ga3", "Ga3"], "O_moves_Å": 1.94, "film's_change": {"furthest_move": "O by 2.23 Å", "move_over_0.5_Å": "5 O and 3 Ga", "bonds_broken": "3 Ga–O", "bonds_made": "6 Ga–O"}, "moving_O's_metals": "Ga at 1.86 Å (4 O), Ga at 1.99 Å (5 O), Ga at 2.10 Å (5 O), Ga at 2.31 Å (5 O)", "atoms_within_3.5_Å_of_the_moving_O_xyz": "O 0.00 0.00 0.00; Ga -0.28 0.10 -1.83; Ga 1.78 0.43 0.79; Ga -1.01 0.95 1.57; Ga -1.67 -1.42 0.72; O -2.45 0.31 0.44; O 0.77 1.32 2.14; O 2.72 -0.19 -0.74; O -1.30 -0.67 2.44; O 2.25 -1.22 1.52; O -0.60 -1.61 -2.51; O 1.05 1.02 -2.73; O -1.77 0.84 -2.44; O -0.86 -3.02 1.19; O -1.78 2.89 -0.29", "imaginary_wavenumber_cm⁻¹": 97, "over_the_lowest_site_eV": {"r²SCAN": 2.0, "HSE06": 2.12, "DD-PBE0": 2.23, "HSE06, relaxed": 2.12}, "prefactor_from_r²SCAN's_lowest_site_THz": {"100 °C": 850.0, "200 °C": 660.0, "300 °C": 570.0, "400 °C": 520.0}, "share_of_the_network's_resistance_in_r²SCAN": {"100 °C": "63%", "400 °C": "9%"}, "sets_the_barrier_in": ["r²SCAN", "HSE06", "DD-PBE0", "HSE06, relaxed"]}, {"step": "the film rearranges about the defect", "top": "a saddle", "sites": ["Ga3", "Ga3"], "O_moves_Å": 0.7, "film's_change": {"furthest_move": "O by 0.70 Å", "move_over_0.5_Å": "2 O", "bonds_broken": "2 Ga–O", "bonds_made": "1 Ga–O"}, "moving_O's_metals": "Ga at 1.90 Å (4 O), Ga at 1.96 Å (4 O), Ga at 2.03 Å (5 O), Ga at 2.31 Å (5 O)", "atoms_within_3.5_Å_of_the_moving_O_xyz": "O 0.00 0.00 0.00; Ga 0.22 1.85 -0.40; Ga 1.06 -1.27 -1.04; Ga -1.10 -0.27 1.68; Ga -1.79 -0.79 -1.23; O -2.41 -1.05 0.57; O -1.32 2.05 -1.26; O 0.02 -1.06 -2.54; O 0.61 -2.77 -0.15; O -1.84 1.53 1.62; O -0.47 -1.91 2.34; O 0.65 2.79 1.19; O 2.63 -0.50 -1.62; O 2.98 1.11 0.55; O 1.52 2.45 -1.54; Ga 2.93 1.32 -1.27; O -0.46 0.49 3.39", "imaginary_wavenumber_cm⁻¹": 63, "over_the_lowest_site_eV": {"r²SCAN": 1.92, "HSE06": 2.06, "DD-PBE0": 2.22, "HSE06, relaxed": 2.07}, "prefactor_from_r²SCAN's_lowest_site_THz": {"100 °C": 460.0, "200 °C": 310.0, "300 °C": 260.0, "400 °C": 230.0}, "share_of_the_network's_resistance_in_r²SCAN": {"100 °C": "16%", "400 °C": "51%"}, "sets_the_barrier_in": ["HISS"]}, {"step": "O moves into the vacancy", "top": "a saddle", "sites": ["Ga3", "Ga3"], "O_moves_Å": 1.82, "film's_change": {"furthest_move": "O by 1.82 Å", "move_over_0.5_Å": "8 O and 3 Ga", "bonds_broken": "3 Ga–O", "bonds_made": "5 Ga–O"}, "moving_O's_metals": "Ga at 1.75 Å (4 O), Ga at 1.77 Å (5 O)", "imaginary_wavenumber_cm⁻¹": 52, "over_the_lowest_site_eV": {"r²SCAN": 2.15, "HSE06": 2.29, "DD-PBE0": 2.42}, "prefactor_from_r²SCAN's_lowest_site_THz": {"100 °C": 26000.0, "200 °C": 19000.0, "300 °C": 16000.0, "400 °C": 14000.0}, "share_of_the_network's_resistance_in_r²SCAN": {"100 °C": "18%", "400 °C": "18%"}, "notes": ["Here, a run in relaxed HSE06 failed."]}], "long-range_barrier_eV": {"r²SCAN": 2.0, "HSE06": 2.12, "DD-PBE0": 2.23, "HISS": 2.55, "HSE06, relaxed": 2.12}, "its_range_across_methods": {"eV": 0.55, "percent_of_their_mean": 25}, "that_barrier_plus_the_lowest_site's_formation_energy_eV": {"r²SCAN": 4.92, "HSE06": 5.24, "DD-PBE0": 6.4, "HISS": 6.46, "HSE06, relaxed": 5.28}, "plainly_relaxed_vacancies_over_the_lowest_site_in_r²SCAN_eV": {"least": 0.0, "median": 2.17}, "level_(+2/0)_between_the_lowest_forms,_from_the_conduction_edge_eV": {"r²SCAN": 0.03, "HSE06": -0.2, "DD-PBE0": -0.71, "HISS": -0.49, "HSE06, relaxed": -0.21}, "diffusivity": {"100 °C": {"log10_of_D_in_cm²/s": {"r²SCAN": -26.0, "HSE06": -27.9, "DD-PBE0": -29.7, "HISS": -34.0, "HSE06, relaxed": -27.8}, "range_in_decades": 8.0, "log10_of_D_at_the_edge": {"r²SCAN": -26.1, "HSE06": -33.4, "DD-PBE0": -49.0, "HISS": -47.5, "HSE06, relaxed": -33.7}}, "200 °C": {"log10_of_D_in_cm²/s": {"r²SCAN": -20.4, "DD-PBE0": -23.5, "HISS": -26.9, "HSE06, relaxed": -21.9}, "range_in_decades": 6.5, "log10_of_D_at_the_edge": {"r²SCAN": -20.5, "HSE06": -26.3, "DD-PBE0": -38.7, "HISS": -37.6, "HSE06, relaxed": -26.6}}, "300 °C": {"log10_of_D_in_cm²/s": {"r²SCAN": -16.8, "HSE06": -18.2, "HSE06, relaxed": -18.1}, "range_in_decades": 5.5}, "400 °C": {"log10_of_D_in_cm²/s": {"r²SCAN": -14.3, "HSE06": -15.5, "DD-PBE0": -16.6, "HISS": -19.0, "HSE06, relaxed": -15.5}, "range_in_decades": 4.8, "log10_of_D_at_the_edge": {"r²SCAN": -14.4, "HSE06": -18.6, "DD-PBE0": -27.3, "HISS": -26.5, "HSE06, relaxed": -18.8}}}, "Arrhenius_fit_of_D": {"activation_energy_eV": {"r²SCAN": 1.95, "HSE06": 2.05, "DD-PBE0": 2.17, "HISS": 2.48, "HSE06, relaxed": 2.05}, "log10_of_D0_in_cm²/s": {"r²SCAN": 0.4, "HSE06": -0.2, "DD-PBE0": -0.4, "HISS": -0.5, "HSE06, relaxed": -0.1}}, "notes": ["In the search, the defect was undone at 45 minima of charge +2, and gains of up to 0.09 eV were added back at 9 of all 516.", "Of the minima that held D down, 3 were converged and kept.", "At 1 of the converged sites and tops the run in relaxed HSE06 failed or moved away, so the HSE06 single point stands in, plus the others' mean change on relaxing.", "At 1 of the sites and tops that matter the run at the full cutoff failed or moved away, so the search's energy stands in."], "run_times": ["rough r²SCAN relaxations of a search, in our DFT code, 142 runs (180 atoms): 47 to 1,124 s each on 4 vCPUs (AMD EPYC, Intel Xeon).", "rough r²SCAN searches for saddles, from guesses or nudged elastic bands, with their descents, in our DFT code, 278 runs (179 atoms): 127 to 4,643 s each on 4 vCPUs (AMD EPYC, Intel Xeon).", "rough r²SCAN nudged elastic bands with twice the images, and their saddles and descents, in our DFT code, 3 runs (179 atoms): 530 to 790 s each on 8 vCPUs (AMD EPYC).", "r²SCAN relaxation and single point, in our DFT code, 5 runs (179 atoms): 158 to 351 s each on 8 vCPUs (AMD EPYC, Intel Xeon).", "single points in HSE06, DD-PBE0, HISS, with the search for lower states, in our DFT code, 12 runs (179 atoms): 35 to 66 s each on one H100.", "HSE06 relaxation and single point, in our DFT code, 5 runs (179 atoms): 23 to 35 s each on one H100.", "the whole cell's rough r²SCAN force constants, by finite differences, in our DFT code, 12 runs (179 atoms): 122 to 196 s each on one H100.", "r²SCAN saddle search and single point, in our DFT code, 7 runs (179 atoms): 202 to 327 s each on 8 vCPUs (AMD EPYC, Intel Xeon).", "HSE06 saddle search and single point, in our DFT code, 6 runs (179 atoms): 28 to 49 s each on one H100.", "the molecule O₂ in each method, in our DFT code (2 atoms): 46 s on one H200."]}